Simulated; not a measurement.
{"formula": "FrRb2Ag3P2", "space_group": "R-3m", "property": "Bader charges", "method": {"name": "r²SCAN+rVV10, with Bader's analysis of the density", "program": "our DFT code", "known_error": "In our tests on over 100 crystals, our DFT code's and VASP's mean charges of an element differed by 0.01 e in the median, and by about 0.3 e at most, in perchlorates, where our DFT code's match a calculation with all the electrons."}, "notes": ["A Bader charge is not an oxidation state: in a salt it's usually smaller, and in an alloy it also counts how the atoms share the space.", "Our own script averages the atoms' charges, and gives any maximum of the density on a bond between two like atoms of a non-metal or metalloid to those atoms.", "The values leave out spin–orbit coupling.", "The remaining notes are on the crystal's structure and ground state.", "Nearly all the compounds of Fr from which the hull is built are copies of like elements' compounds, so a missing competing phase is likelier than usual.", "The gap in r²SCAN+rVV10 is typically 20 to 30% too narrow, by our tests."], "values": {"mean_charges_e": {"Fr": 0.74, "Rb": 0.75, "Ag": -0.1, "P": -0.97}, "mean_basin_volumes_Å3": {"Fr": 40.7, "Rb": 26.7, "Ag": 24.7, "P": 31.5}}, "structure": {"cell": {"a": 6.127, "c": 21.338}, "sites": [["Fr", "3a", 0, 0, 0], ["Rb", "6c", 0, 0, 0.4078], ["Ag", "9d", 0.5, 0, 0.5], ["P", "6c", 0, 0, 0.246]], "relaxed_in": "r²SCAN+rVV10", "starting_structure": "a guess, made by putting other elements into another crystal's structure, with its cell estimated from like compounds, by learned potentials and a fit to DFT's volumes"}, "ground_state": {"method": "r²SCAN+rVV10", "program": "our DFT code", "energy_above_hull_meV_per_atom": 0, "magnetic_order": "none"}, "run_times": {"this_property": ["Our DFT code, r²SCAN+rVV10 single point with Bader charges (8 atoms, 196 k-points): 35 s on 4 vCPUs (Intel Xeon)."]}}